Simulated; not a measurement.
{"formula": "KScP2Se7", "space_group": "C2", "property": "orbital make-up of the electronic states", "method": {"name": "r²SCAN+rVV10, with Löwdin's projections of the states", "program": "our DFT code", "known_error": "In our tests on 61 crystals, our DFT code and VASP agreed within 0.05 eV on a centre and 1 point on a share nine times in ten, but another choice of orbitals often changes a share by 10 to 60% of itself, and typically moves a centre by 0.1 eV, or by 0.3 for an early metal's d and 0.7 for a metal's p."}, "notes": ["Our DFT code projects the states on free atoms' orbitals, made orthogonal by Löwdin's method, and our own script averages over energy, so counts and shares are approximate.", "A shell's centre is the mean energy of the middle 80% of its filled states, over all its element's atoms, and its marks are the means around their 10% and 90% points. Its count includes its share of the bonds, so a formally empty shell has one too.", "Energies are from the valence-band top, and states are counted down to −17 eV. A shell may have gaps between its marks, so its centre is a mean and needn't be a level. Weight in a distant band can pull a mark far out, and the centre too.", "The shares of the highest filled and the lowest empty state are means over any states that are degenerate with them. Those within 0.3 eV can differ, since a flatter band nearby can outweigh that state.", "The rest of the states lies in shells that aren't named, such as most elements' outer s, or in no orbital, as between the atoms. Most metals' empty p shells aren't projected on, so their neighbours' counts and shares take in part of that weight.", "The d shell of Sc is wide enough to take in part of the neighbours' states, so its weight in the filled states can be too high.", "These states are calculated without spin–orbit coupling, which would split Se 4p.", "The remaining notes are on the crystal's structure and ground state.", "The gap in r²SCAN+rVV10 is typically 20 to 30% too narrow, by our tests."], "caution": "The crystal's structure or ground state is in some doubt; see the notes after the results.", "structure": {"cell": {"a": 9.15, "b": 10.312, "c": 6.767, "beta": 100.84}, "sites": [["K", "2a", 0, 0, 0], ["Sc", "2b", 0, 0.5335, 0.5], ["P", "4c", 0.2027, 0.8848, 0.5871], ["Se", "2b", 0, 1.0207, 0.5], ["Se", "4c", 0.1483, 0.7166, 0.7555], ["Se", "4c", 0.1545, 0.5134, 0.2041], ["Se", "4c", 0.1997, 0.3532, 0.6785]], "relaxed_in": "r²SCAN+rVV10", "starting_structure": "a guess, made by putting other elements into another crystal's structure, and relaxing or resizing it with learned potentials"}, "values": {"filled_shells": {"K 3p": {"electrons_per_atom": 6.0, "centre_eV": -13.35, "lower_mark_eV": -13.4, "upper_mark_eV": -13.2}, "Sc 3d": {"electrons_per_atom": 1.6, "centre_eV": -1.92, "lower_mark_eV": null, "upper_mark_eV": -0.4}, "P 3p": {"electrons_per_atom": 3.0, "centre_eV": null, "lower_mark_eV": null, "upper_mark_eV": -3.5}, "Se 4p": {"electrons_per_atom": 4.5, "centre_eV": -2.01, "lower_mark_eV": -5.5, "upper_mark_eV": -0.4}}, "shares_within_0.3_eV_of_the_valence_band_top_percent": {"Se 4p": 92, "Sc 3d": 4, "P 3p": 1, "the rest": 3}, "shares_within_0.3_eV_of_the_conduction_band_bottom_percent": {"Se 4p": 38, "Sc 3d": 32, "P 3p": 2, "the rest": 27}, "shares_of_the_highest_filled_state_percent": {"Se 4p": 88, "Sc 3d": 9, "P 3p": 1, "the rest": 2}, "shares_of_the_lowest_empty_state_percent": {"Se 4p": 37, "Sc 3d": 32, "P 3p": 2, "the rest": 30}}, "ground_state": {"method": "r²SCAN+rVV10", "program": "our DFT code", "energy_above_hull_meV_per_atom": 0, "magnetic_order": "none"}, "notes_on_the_results": {"notes": ["Part of P 3p lies far down, among the s bands, which pull its lower mark down to −12.8 eV, and can pull its centre too, which comes out at −6.40 eV, so neither is given as a value.", "Part of Sc 3d lies far down, among the s bands, which pull its lower mark down to −8.4 eV, so that isn't given as a value.", "The highest energy at which K 3p holds most of the states is −13.29 eV, and the next band begins 0.15 eV above that.", "The remaining notes are on the crystal's structure and ground state.", "The crystal's relaxation moved far from the starting structure."]}, "run_times": {"this_property": ["Our DFT code, r²SCAN+rVV10 single point with density of states (11 atoms, 4×4×4 k-mesh, 576-point k-mesh for the density of states): 2.2 min on 16 vCPUs (Intel Xeon)."]}}